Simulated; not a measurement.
{"series": "H at the grain boundaries of Mo (bcc)", "what_changes": "the boundary", "about": "These values are gathered from the members' own records, and the series may have further members that aren't given here. A pair of members is compared in the methods that have both. The methods disagree on it if two put it in opposite orders, each by more than any stated margin, and it's otherwise too close to tell if one is within that margin. Signs are counted likewise. A percentage is null where the mean size is within the margin. Agreement between methods doesn't show that they're right.", "quantities": [{"quantity": "segregation energy, in eV: the guest's lowest form at the boundary less its lowest in the bulk, so negative where it's bound", "methods_and_checks": ["r²SCAN relaxations, from a learned potential's search, with the other methods as single points on those structures, scaled to their own lattices. They're at 0 K, with one guest in a small periodic cell. In our tests on 14 cases in metals, twice the area moved the lowest segregation energy by 0.04 eV on average (6% of the mean size, and at most 0.20 eV), and the change in the work of separation by 0.05 eV on average (5% of the mean size, and at most 0.39 eV). Harder searches on other potentials found a form over 0.05 eV lower, in the bulk or at the boundary, in none of 40 random cases, and on the faces in 1 of 40. This sort missed its lab check, of segregation energies in metals. Differences between guests' enthalpies in one metal were off by 0.43 eV, or 139% of their measured size. The median of three of our higher-energy boundaries stood for a polycrystal. Ours is the lowest site's energy at 0 K, while a measurement is made hot, and averages over many sites."], "members": [{"member": "Σ3 (112)[1-10] symmetric tilt boundary", "r²SCAN": -0.56, "PBEsol": -0.59, "RPBE": -0.52}, {"member": "Σ3 (110) twist boundary", "r²SCAN": -0.56, "PBEsol": -0.59, "RPBE": -0.52}, {"member": "Σ5 (310)[001] symmetric tilt boundary", "r²SCAN": -0.77, "PBEsol": -0.85, "RPBE": -0.74}, {"member": "Σ13 (431)[-111] symmetric tilt boundary", "r²SCAN": -0.78, "PBEsol": -0.82, "RPBE": -0.73}, {"member": "Σ11 (332)[1-10] symmetric tilt boundary", "r²SCAN": -0.83, "PBEsol": -0.85, "RPBE": -0.77}, {"member": "Σ13 (510)[001] symmetric tilt boundary", "r²SCAN": -1.0, "PBEsol": -1.05, "RPBE": -0.94}, {"member": "Σ7 (321)[-111] symmetric tilt boundary", "r²SCAN": -0.81, "PBEsol": -0.82, "RPBE": -0.76}, {"member": "Σ3 (111)[1-10] symmetric tilt boundary", "r²SCAN": -0.94, "PBEsol": -0.98, "RPBE": -0.88}, {"member": "Σ11 (113)[1-10] symmetric tilt boundary", "r²SCAN": -0.93, "PBEsol": -1.0, "RPBE": -0.87}, {"member": "Σ17 (530)[001] symmetric tilt boundary", "r²SCAN": -0.81, "PBEsol": -0.86, "RPBE": -0.78}, {"member": "Σ9 (114)[1-10] symmetric tilt boundary", "r²SCAN": -0.89, "PBEsol": -0.96, "RPBE": -0.84}, {"member": "Σ19 (116)[1-10] symmetric tilt boundary", "r²SCAN": -0.98, "PBEsol": -0.94, "RPBE": -0.9}, {"member": "Σ5 (210)[001] symmetric tilt boundary", "r²SCAN": -0.89, "PBEsol": -0.93, "RPBE": -0.83}, {"member": "Σ9 (221)[1-10] symmetric tilt boundary", "r²SCAN": -0.89, "PBEsol": -0.92, "RPBE": -0.84}, {"member": "Σ5 (001) twist boundary", "r²SCAN": -0.91, "PBEsol": -0.97, "RPBE": -0.87}], "agreement": {"margin": 0.05, "all methods": {"on_each_member's_sign": {"agree": 15, "disagree": 0}, "on_each_pair's_order": {"agree": 70, "disagree": 0, "too_close_to_tell": 35}}, "PBEsol against r²SCAN": {"on_each_member's_sign": {"agree": 15, "disagree": 0}, "on_each_pair's_order": {"agree": 71, "disagree": 0, "too_close_to_tell": 34}, "mean_difference": -0.0387, "mean_absolute_difference_as_percent_of_the_mean_size": 5.3, "mean_absolute_difference_in_changes_between_members_as_percent_of_their_mean_size": 22.1}, "RPBE against r²SCAN": {"on_each_member's_sign": {"agree": 15, "disagree": 0}, "on_each_pair's_order": {"agree": 74, "disagree": 0, "too_close_to_tell": 31}, "mean_difference": 0.0507, "mean_absolute_difference_as_percent_of_the_mean_size": 6.1, "mean_absolute_difference_in_changes_between_members_as_percent_of_their_mean_size": 10.4}}}, {"quantity": "change in the ideal work of separation, in eV for each guest, when the boundary is parted into two free faces, with the guest in its lowest form on or just under either face", "methods_and_checks": ["r²SCAN relaxations, from a learned potential's search, with the other methods as single points on those structures, scaled to their own lattices. They're at 0 K, with one guest in a small periodic cell. In our tests on 14 cases in metals, twice the area moved the lowest segregation energy by 0.04 eV on average (6% of the mean size, and at most 0.20 eV), and the change in the work of separation by 0.05 eV on average (5% of the mean size, and at most 0.39 eV). Harder searches on other potentials found a form over 0.05 eV lower, in the bulk or at the boundary, in none of 40 random cases, and on the faces in 1 of 40. This sort passed its lab check, of the sign of a guest's effect on cohesion in metals. Most of those measurements are loose, and the size of the change is unchecked."], "members": [{"member": "Σ3 (112)[1-10] symmetric tilt boundary", "r²SCAN": -0.9, "PBEsol": -0.76, "RPBE": -0.87}, {"member": "Σ3 (110) twist boundary", "r²SCAN": -0.83, "PBEsol": -0.76, "RPBE": -0.79}, {"member": "Σ5 (310)[001] symmetric tilt boundary", "r²SCAN": -0.61, "PBEsol": -0.47, "RPBE": -0.57}, {"member": "Σ13 (431)[-111] symmetric tilt boundary", "r²SCAN": -0.72, "PBEsol": -0.56, "RPBE": -0.7}, {"member": "Σ11 (332)[1-10] symmetric tilt boundary", "r²SCAN": -0.58, "PBEsol": -0.45, "RPBE": -0.58}, {"member": "Σ13 (510)[001] symmetric tilt boundary", "r²SCAN": -0.42, "PBEsol": -0.28, "RPBE": -0.39}, {"member": "Σ7 (321)[-111] symmetric tilt boundary", "r²SCAN": -0.67, "PBEsol": -0.55, "RPBE": -0.66}, {"member": "Σ3 (111)[1-10] symmetric tilt boundary", "r²SCAN": -0.31, "PBEsol": -0.15, "RPBE": -0.31}, {"member": "Σ11 (113)[1-10] symmetric tilt boundary", "r²SCAN": -0.67, "PBEsol": -0.48, "RPBE": -0.65}, {"member": "Σ17 (530)[001] symmetric tilt boundary", "r²SCAN": -0.62, "PBEsol": -0.53, "RPBE": -0.59}, {"member": "Σ9 (114)[1-10] symmetric tilt boundary", "r²SCAN": -0.58, "PBEsol": -0.39, "RPBE": -0.56}, {"member": "Σ19 (116)[1-10] symmetric tilt boundary", "r²SCAN": -0.34, "PBEsol": -0.27, "RPBE": -0.36}, {"member": "Σ5 (210)[001] symmetric tilt boundary", "r²SCAN": -0.72, "PBEsol": -0.59, "RPBE": -0.68}, {"member": "Σ9 (221)[1-10] symmetric tilt boundary", "r²SCAN": -0.55, "PBEsol": -0.41, "RPBE": -0.54}, {"member": "Σ5 (001) twist boundary", "note": "The host's moves on the faces count from a stored cell, which moves by up to 0.5 Å with no guest.", "r²SCAN": -0.51, "PBEsol": -0.34, "RPBE": -0.49}], "agreement": {"margin": 0.05, "all methods": {"on_each_member's_sign": {"agree": 15, "disagree": 0}, "on_each_pair's_order": {"agree": 79, "disagree": 0, "too_close_to_tell": 26}}, "PBEsol against r²SCAN": {"on_each_member's_sign": {"agree": 15, "disagree": 0}, "on_each_pair's_order": {"agree": 81, "disagree": 0, "too_close_to_tell": 24}, "mean_difference": 0.136, "mean_absolute_difference_as_percent_of_the_mean_size": 22.6, "mean_absolute_difference_in_changes_between_members_as_percent_of_their_mean_size": 22.3}, "RPBE against r²SCAN": {"on_each_member's_sign": {"agree": 15, "disagree": 0}, "on_each_pair's_order": {"agree": 84, "disagree": 0, "too_close_to_tell": 21}, "mean_difference": 0.0193, "mean_absolute_difference_as_percent_of_the_mean_size": 3.7, "mean_absolute_difference_in_changes_between_members_as_percent_of_their_mean_size": 10.2}}}]}